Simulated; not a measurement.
{"material": "Fm-3m LiH(100) on F-43m ZnS(110)", "family": "junctions of semiconductors and insulators", "design": {"substrate": "ZnS", "film": "LiH", "fit": 1}, "method": "One abrupt interface between two stoichiometric slabs in vacuum, at 0 K, with the film strained to the substrate. Indices are on the axes of each space group's standard setting. Each crystal was relaxed beforehand in r²SCAN+rVV10 in VASP. The learned potential PET-MAD ranked its faces and endings, and with D3 chose the arrangement, and but for magnetic metals and some other magnets set the film's thinning and inner displacements and each slab's far face, which DFT holds as they are. r²SCAN+rVV10 in our DFT code (PAW, 480 eV, dipole correction) relaxed up to 6 Å on each side of the interface, and the same atoms of each slab alone, for up to three pairs of endings. The values are those of the pair with the highest work of separation less the cost of its two cuts, which is the potential's less what the bare slabs gain in DFT. Band edges are those of the unstrained bulk crystals in HSE06, plus any spin–orbit shift from r²SCAN in VASP, lined up by the atoms' potentials in each slab's middle, and followed to the interface along any field there.", "check_against_measurements": {"summary": "The valence offsets were compared with published measurements on 103 pairs, whatever face was measured, and the conduction offsets on 40, many of them derived from measured gaps. They were 0.91 and 0.93 eV off (root mean square). Half of the valence offsets were within 0.38 eV, but 19 missed by over 1 eV, and the worst by 3.9 eV. Sorted afterwards, those with a face that is said to be made neutral by a partly filled plane, or with a warning of a field, did no better than predicting no change, and those with a gap of over 6 eV were about 1.2 eV off. The work and the dipole are unchecked. About a fifth of the library was added after this comparison: most of its magnets, ordered alloys and semimetals, every crystal of over 24 atoms, and those with Pr, Nd or a noble gas.", "properties": {"valence offset": {"bar": "missed, with a mean error in a change of 0.92 eV, against a bar of 0.35 and 1.76 for predicting no change", "least_change_taken_as_resolved": "0.95 eV"}, "conduction offset": {"bar": "missed, with a mean error in a change of 0.70 eV, against a bar of 0.35 and 1.42 for predicting no change", "least_change_taken_as_resolved": "0.95 eV"}}}, "known_limit": "Our DFT code often warns that a k-mesh, which is shifted off Γ, lacks the crystal's symmetry. For 107 bulk crystals with that warning, the HSE06 gaps were within 0.1 eV of VASP's. Its effect on the slabs is untested.", "warnings": ["Nothing tests how far the two crystals would react in time, or whether this interface could be grown. Other faces, endings or oxygen contents can give very different values."], "substrate": {"formula": "ZnS", "space_group": "F-43m", "lattice_lengths_A": [5.37, 5.37, 5.37], "face": "(110)", "cells_in_the_ending": 1, "outer_planes_before_relaxing": "ZnS, ZnS at 1.9 Å", "on_the_relaxed_bare_face": "each element's outermost atom lies at a depth of 0.0 Å for S and 0.6 Å for Zn", "hse06_gap_eV": 3.4, "r2scan_rvv10_gap_without_spin_orbit_coupling_eV": 2.7, "spin_orbit_coupling_included": true, "bare_ionisation_energy_eV": 6.79, "bare_electron_affinity_eV": 3.39}, "film": {"formula": "LiH", "space_group": "Fm-3m", "lattice_lengths_A": [3.991, 3.991, 3.991], "face": "(100)", "cells_in_the_ending": 1, "outer_planes_before_relaxing": "LiH, LiH at 2.0 Å", "on_the_relaxed_bare_face": "each element's outermost atom lies at a depth of 0.0 Å for H and 0.0 Å for Li", "note": "The lattice lengths are the unstrained crystal's, and the bare levels the strained film's.", "hse06_gap_eV": 3.96, "r2scan_rvv10_gap_without_spin_orbit_coupling_eV": 3.59, "spin_orbit_coupling_included": false, "bare_ionisation_energy_eV": 5.14, "bare_electron_affinity_eV": 1.18}, "fit": "8 cells of LiH(100) on 3 of ZnS(110), with [011] along [001], in 61.2 Å² and 204 atoms; the film is strained by +0.9% and −4.9% in the plane and +0.8% along its normal", "values": {"valence_offset_eV": -0.17, "conduction_offset_eV": 0.39, "work_of_separation_J_per_m2": 0.58, "shortest_distance_across_A": 1.72, "interface_dipole_eV": -1.81, "alignment": "straddling (type I), with the lower conduction edge in ZnS and the higher valence edge in ZnS"}, "standard_errors": {}, "definitions": {"valence_offset_eV": "The film's valence edge less the substrate's.", "conduction_offset_eV": "The film's conduction edge less the substrate's.", "work_of_separation_J_per_m2": "The energy to part the interface into two relaxed slabs, with the film still strained.", "shortest_distance_across_A": "The shortest distance between an atom of the substrate and one of the film.", "interface_dipole_eV": "How far joining raises the film's levels against the substrate's, from where a common vacuum level puts them."}, "search": ["the learned potential PET-MAD, with D3's dispersion, relaxed 32 placings, and has a work of separation of 0.65 J/m² for this one", "ZnS ends, before relaxing and in one cell of its face, in ZnS, ZnS at 1.9 Å", "LiH ends, before relaxing and in one cell of its face, in LiH, LiH at 2.0 Å"], "other_endings": [], "bonding": "shortest distance across 1.72 Å (H–Zn, the film's atom first); contacts within 1.17 times their covalent radii and 0.7 Å of both atoms' shortest: H–Zn 4.9 per nm² at 1.72–1.73 Å, Li–S 9.8 per nm² at 2.45–2.69 Å", "structure": {"cell_A": [[0.0, 5.37, 0.0], [-11.392, 0.0, 0.0], [0.0, 0.0, 50.4]], "symbols": "Zn S Zn S Zn S Zn S Zn S Zn S Zn S Zn S Zn S Zn S Zn S Zn S Zn S Zn S Zn S Zn S Zn S Zn S Zn S Zn S Zn S Zn S Zn S Zn S Zn S Zn S Zn S Zn S Zn S Zn S Li H Li H Li H Li H Li H Li H Li H Li H Li H Li H Li H Li H Li H Li H Li H Li H Li H Li H Li H Li H Li H Li H Li H Li H Li H Li H Li H Li H Li H Li H Li H Li H Li H Li H Li H Li H Li H Li H Li H Li H Li H Li H Li H Li H Li H Li H Li H Li H Li H Li H Li H Li H Li H Li H Li H Li H Li H Li H Li H Li H Li H Li H Li H Li H Li H Li H Li H Li H Li H Li H Li H Li H", "substrate_atoms": 60, "positions_from_the_learned_potential_A": [[-5.7, 3.07, 7.92], [-3.8, 4.12, 7.35], [-7.59, 5.37, 9.29], [-5.7, 1.34, 9.4], [-5.7, 2.7, 11.3], [-7.59, 4.05, 11.25], [-3.8, 5.37, 13.17], [-5.7, 1.34, 13.17], [-5.7, 2.69, 15.07], [-3.8, 4.03, 15.07], [-7.6, 0.0, 16.97], [-5.7, 1.34, 16.97], [-5.7, 2.69, 18.87], [-7.6, 4.03, 18.87], [-7.57, 5.35, 20.78], [-5.7, 1.35, 20.8], [-5.7, 2.59, 22.78], [-7.58, 3.99, 22.7], [-7.69, 5.36, 24.55], [-5.7, 1.24, 24.69], [-1.9, 3.07, 7.92], [-0.0, 4.12, 7.35], [-3.8, 5.37, 9.29], [-1.9, 1.34, 9.4], [-1.9, 2.7, 11.3], [-3.8, 4.05, 11.25], [-0.0, 5.37, 13.17], [-1.9, 1.34, 13.17], [-1.9, 2.69, 15.07], [-0.0, 4.03, 15.07], [-3.8, 0.0, 16.97], [-1.9, 1.34, 16.97], [-1.9, 2.69, 18.87], [-3.8, 4.03, 18.87], [-3.83, 5.35, 20.78], [-1.92, 1.32, 20.74], [-1.89, 2.71, 22.57], [-3.81, 3.99, 22.7], [-3.71, 5.36, 24.55], [-1.87, 1.43, 24.48], [-9.5, 3.07, 7.92], [-7.6, 4.12, 7.35], [-11.39, 5.37, 9.29], [-9.49, 1.34, 9.4], [-9.49, 2.7, 11.3], [-11.39, 4.05, 11.25], [-7.6, 5.37, 13.17], [-9.49, 1.34, 13.17], [-9.49, 2.69, 15.07], [-7.6, 4.03, 15.07], [0.0, 0.0, 16.97], [-9.49, 1.34, 16.97], [-9.49, 2.69, 18.87], [0.0, 4.03, 18.87], [-0.0, 0.02, 20.74], [-9.48, 1.32, 20.74], [-9.51, 2.71, 22.57], [-0.0, 4.05, 22.64], [-0.01, 0.07, 24.48], [-9.53, 1.43, 24.48], [-1.43, 3.46, 42.98], [-0.0, 4.8, 43.05], [-0.0, 4.8, 41.05], [-1.43, 3.46, 41.05], [-9.97, 0.77, 39.06], [-0.0, 4.8, 39.06], [-0.0, 4.8, 37.05], [-9.97, 3.46, 37.05], [-1.43, 3.46, 35.04], [-0.0, 4.8, 35.04], [-0.0, 4.8, 33.03], [-1.43, 0.77, 33.03], [-1.41, 3.43, 31.04], [-0.0, 4.81, 31.03], [-0.01, 4.75, 29.11], [-1.41, 3.47, 29.1], [-1.61, 3.21, 26.14], [-11.39, 4.68, 26.04], [-9.97, 3.46, 42.98], [-8.55, 4.8, 43.05], [-8.55, 4.8, 41.05], [-9.97, 3.46, 41.05], [-7.12, 0.77, 39.06], [-8.55, 4.8, 39.06], [-8.55, 4.8, 37.05], [-7.12, 3.46, 37.05], [-9.97, 3.46, 35.04], [-8.55, 4.8, 35.04], [-8.55, 4.8, 33.03], [-9.97, 0.77, 33.03], [-9.99, 3.43, 31.03], [-8.57, 4.81, 31.07], [-8.58, 4.79, 29.19], [-9.98, 3.47, 29.11], [-9.81, 3.21, 26.14], [-8.13, 4.69, 26.1], [-7.12, 3.46, 42.98], [-5.7, 4.8, 43.05], [-5.7, 4.8, 41.05], [-7.12, 3.46, 41.05], [-4.28, 0.77, 39.06], [-5.7, 4.8, 39.06], [-5.7, 4.8, 37.05], [-4.28, 3.46, 37.05], [-7.12, 3.46, 35.04], [-5.7, 4.8, 35.04], [-5.7, 4.8, 33.03], [-7.12, 0.77, 33.03], [-7.13, 3.46, 31.06], [-5.7, 4.81, 31.07], [-5.71, 4.83, 29.08], [-7.17, 3.51, 29.1], [-7.02, 3.46, 27.08], [-5.7, 4.83, 27.24], [-4.28, 3.46, 42.98], [-2.85, 4.8, 43.05], [-2.85, 4.8, 41.05], [-4.27, 3.46, 41.05], [-1.43, 0.77, 39.06], [-2.85, 4.8, 39.06], [-2.85, 4.8, 37.05], [-1.43, 3.46, 37.05], [-4.28, 3.46, 35.04], [-2.85, 4.8, 35.04], [-2.85, 4.8, 33.03], [-4.28, 0.77, 33.03], [-4.27, 3.46, 31.06], [-2.82, 4.81, 31.07], [-2.83, 4.79, 29.19], [-4.22, 3.51, 29.1], [-4.38, 3.46, 27.09], [-3.27, 4.68, 26.1], [-1.43, 0.77, 42.98], [-0.0, 2.12, 43.05], [-0.0, 2.12, 41.05], [-1.43, 0.77, 41.05], [-9.97, 3.46, 39.06], [-0.0, 2.12, 39.06], [-0.0, 2.12, 37.05], [-9.97, 0.77, 37.05], [-1.43, 0.77, 35.04], [-0.0, 2.12, 35.04], [-0.0, 2.12, 33.03], [-1.43, 3.46, 33.03], [-1.41, 0.79, 31.06], [-0.0, 2.09, 31.04], [-0.01, 2.15, 28.85], [-1.42, 0.69, 28.87], [-1.5, 0.89, 26.84], [-0.0, 2.11, 26.98], [-9.97, 0.77, 42.98], [-8.55, 2.12, 43.05], [-8.55, 2.12, 41.05], [-9.97, 0.77, 41.05], [-7.12, 3.46, 39.06], [-8.55, 2.12, 39.06], [-8.55, 2.12, 37.05], [-7.12, 0.77, 37.05], [-9.97, 0.77, 35.04], [-8.55, 2.12, 35.04], [-8.55, 2.12, 33.03], [-9.97, 3.46, 33.03], [-9.99, 0.79, 31.06], [-8.56, 2.11, 31.06], [-8.58, 2.14, 28.99], [-9.98, 0.69, 28.87], [-9.89, 0.9, 26.84], [-8.44, 2.16, 27.15], [-7.12, 0.77, 42.98], [-5.7, 2.12, 43.05], [-5.7, 2.12, 41.05], [-7.12, 0.77, 41.05], [-4.28, 3.46, 39.06], [-5.7, 2.12, 39.06], [-5.7, 2.12, 37.05], [-4.28, 0.77, 37.05], [-7.12, 0.77, 35.04], [-5.7, 2.12, 35.04], [-5.7, 2.12, 33.03], [-7.12, 3.46, 33.03], [-7.14, 0.78, 31.05], [-5.7, 2.13, 31.07], [-5.69, 2.13, 29.15], [-7.17, 0.76, 29.09], [-6.95, 0.9, 26.99], [-5.7, 2.21, 27.4], [-4.28, 0.77, 42.98], [-2.85, 2.12, 43.05], [-2.85, 2.12, 41.05], [-4.27, 0.77, 41.05], [-1.43, 3.46, 39.06], [-2.85, 2.12, 39.06], [-2.85, 2.12, 37.05], [-1.43, 0.77, 37.05], [-4.28, 0.77, 35.04], [-2.85, 2.12, 35.04], [-2.85, 2.12, 33.03], [-4.28, 3.46, 33.03], [-4.26, 0.78, 31.05], [-2.83, 2.11, 31.06], [-2.83, 2.14, 28.98], [-4.23, 0.76, 29.1], [-4.46, 0.9, 26.99], [-2.95, 2.15, 27.15]], "relaxed_positions_A": [[-5.7, 3.07, 7.92], [-3.8, 4.12, 7.35], [-7.59, 5.37, 9.29], [-5.7, 1.34, 9.4], [-5.7, 2.7, 11.3], [-7.59, 4.05, 11.25], [-3.8, 5.37, 13.17], [-5.7, 1.34, 13.17], [-5.7, 2.69, 15.07], [-3.8, 4.03, 15.07], [-7.6, 0.0, 16.97], [-5.7, 1.34, 16.97], [-5.7, 2.69, 18.87], [-7.6, 4.03, 18.87], [-7.56, 5.35, 20.79], [-5.7, 1.35, 20.79], [-5.7, 2.59, 22.79], [-7.58, 3.99, 22.69], [-7.7, 5.38, 24.54], [-5.7, 1.23, 24.67], [-1.9, 3.07, 7.92], [-0.0, 4.12, 7.35], [-3.8, 5.37, 9.29], [-1.9, 1.34, 9.4], [-1.9, 2.7, 11.3], [-3.8, 4.05, 11.25], [0.0, 5.37, 13.17], [-1.9, 1.34, 13.17], [-1.9, 2.69, 15.07], [0.0, 4.03, 15.07], [-3.8, 0.0, 16.97], [-1.9, 1.34, 16.97], [-1.9, 2.69, 18.87], [-3.8, 4.03, 18.87], [-3.83, 5.35, 20.79], [-1.92, 1.32, 20.73], [-1.89, 2.71, 22.56], [-3.82, 3.99, 22.69], [-3.7, 5.38, 24.54], [-1.86, 1.45, 24.46], [-9.5, 3.07, 7.92], [-7.6, 4.12, 7.35], [-11.39, 5.37, 9.29], [-9.49, 1.34, 9.4], [-9.49, 2.7, 11.3], [-11.39, 4.05, 11.25], [-7.6, 5.37, 13.17], [-9.49, 1.34, 13.17], [-9.49, 2.69, 15.07], [-7.6, 4.03, 15.07], [0.0, 0.0, 16.97], [-9.49, 1.34, 16.97], [-9.49, 2.69, 18.87], [0.0, 4.03, 18.87], [-0.0, 0.03, 20.73], [-9.47, 1.32, 20.73], [-9.5, 2.71, 22.56], [-0.0, 4.05, 22.62], [-0.0, 0.09, 24.45], [-9.53, 1.45, 24.46], [-1.43, 3.46, 43.08], [-0.0, 4.8, 43.14], [-0.0, 4.8, 41.15], [-1.43, 3.46, 41.14], [-9.97, 0.78, 39.15], [-0.0, 4.8, 39.15], [-0.0, 4.8, 37.14], [-9.97, 3.46, 37.14], [-1.43, 3.46, 35.13], [-0.0, 4.8, 35.13], [-0.0, 4.8, 33.12], [-1.43, 0.78, 33.12], [-1.41, 3.43, 31.1], [-0.0, 4.82, 31.09], [-0.0, 4.76, 29.16], [-1.42, 3.47, 29.14], [-1.59, 3.19, 26.16], [-11.4, 4.7, 25.99], [-9.97, 3.46, 43.08], [-8.55, 4.8, 43.14], [-8.55, 4.8, 41.15], [-9.97, 3.46, 41.14], [-7.12, 0.78, 39.15], [-8.55, 4.8, 39.15], [-8.55, 4.8, 37.14], [-7.12, 3.46, 37.14], [-9.97, 3.46, 35.13], [-8.55, 4.8, 35.13], [-8.55, 4.8, 33.12], [-9.97, 0.78, 33.12], [-9.99, 3.43, 31.1], [-8.57, 4.81, 31.12], [-8.57, 4.79, 29.24], [-9.98, 3.47, 29.14], [-9.81, 3.19, 26.16], [-8.13, 4.7, 26.07], [-7.12, 3.46, 43.08], [-5.7, 4.8, 43.14], [-5.7, 4.8, 41.15], [-7.12, 3.46, 41.14], [-4.28, 0.78, 39.15], [-5.7, 4.8, 39.15], [-5.7, 4.8, 37.14], [-4.28, 3.46, 37.14], [-7.12, 3.46, 35.13], [-5.7, 4.8, 35.13], [-5.7, 4.8, 33.12], [-7.12, 0.78, 33.12], [-7.13, 3.46, 31.12], [-5.7, 4.81, 31.13], [-5.7, 4.83, 29.11], [-7.17, 3.5, 29.13], [-7.01, 3.45, 27.1], [-5.7, 4.83, 27.25], [-4.28, 3.46, 43.08], [-2.85, 4.8, 43.14], [-2.85, 4.8, 41.15], [-4.27, 3.46, 41.14], [-1.43, 0.78, 39.15], [-2.85, 4.8, 39.15], [-2.85, 4.8, 37.14], [-1.43, 3.46, 37.14], [-4.28, 3.46, 35.13], [-2.85, 4.8, 35.13], [-2.85, 4.8, 33.12], [-4.28, 0.78, 33.12], [-4.27, 3.46, 31.12], [-2.83, 4.81, 31.12], [-2.82, 4.79, 29.24], [-4.23, 3.5, 29.13], [-4.39, 3.45, 27.1], [-3.27, 4.7, 26.07], [-1.43, 0.77, 43.08], [-0.0, 2.12, 43.14], [-0.0, 2.12, 41.15], [-1.43, 0.78, 41.14], [-9.97, 3.46, 39.15], [-0.0, 2.12, 39.15], [-0.0, 2.12, 37.14], [-9.97, 0.78, 37.14], [-1.43, 0.78, 35.13], [-0.0, 2.12, 35.13], [-0.0, 2.12, 33.12], [-1.43, 3.46, 33.12], [-1.41, 0.79, 31.13], [-0.0, 2.1, 31.12], [-0.0, 2.15, 28.87], [-1.42, 0.7, 28.89], [-1.51, 0.88, 26.86], [-0.0, 2.12, 26.98], [-9.97, 0.77, 43.08], [-8.55, 2.12, 43.14], [-8.55, 2.12, 41.15], [-9.97, 0.78, 41.14], [-7.12, 3.46, 39.15], [-8.55, 2.12, 39.15], [-8.55, 2.12, 37.14], [-7.12, 0.78, 37.14], [-9.97, 0.78, 35.13], [-8.55, 2.12, 35.13], [-8.55, 2.12, 33.12], [-9.97, 3.46, 33.12], [-9.99, 0.79, 31.13], [-8.56, 2.11, 31.13], [-8.57, 2.14, 29.01], [-9.98, 0.7, 28.89], [-9.89, 0.88, 26.86], [-8.45, 2.15, 27.16], [-7.12, 0.77, 43.08], [-5.7, 2.12, 43.14], [-5.7, 2.12, 41.15], [-7.12, 0.78, 41.14], [-4.28, 3.46, 39.15], [-5.7, 2.12, 39.15], [-5.7, 2.12, 37.14], [-4.28, 0.78, 37.14], [-7.12, 0.78, 35.13], [-5.7, 2.12, 35.13], [-5.7, 2.12, 33.12], [-7.12, 3.46, 33.12], [-7.13, 0.79, 31.11], [-5.7, 2.13, 31.14], [-5.7, 2.14, 29.18], [-7.17, 0.77, 29.13], [-6.95, 0.89, 27.03], [-5.7, 2.21, 27.42], [-4.28, 0.77, 43.08], [-2.85, 2.12, 43.14], [-2.85, 2.12, 41.15], [-4.27, 0.78, 41.14], [-1.43, 3.46, 39.15], [-2.85, 2.12, 39.15], [-2.85, 2.12, 37.14], [-1.43, 0.78, 37.14], [-4.28, 0.78, 35.13], [-2.85, 2.12, 35.13], [-2.85, 2.12, 33.12], [-4.28, 3.46, 33.12], [-4.27, 0.79, 31.11], [-2.83, 2.11, 31.13], [-2.83, 2.14, 29.01], [-4.23, 0.77, 29.13], [-4.45, 0.89, 27.03], [-2.95, 2.14, 27.16]], "largest_force_eV_per_A": 0.025}, "run_times": ["structure search with the learned potential PET-MAD and D3 (204 atoms): 367 s on 16 vCPUs (AMD EPYC).", "r²SCAN+rVV10 potentials and edges of a bulk crystal in our DFT code, 2 runs (2 atoms): 4 to 5 s each on 16 vCPUs (AMD EPYC).", "HSE06 band edges of a bulk crystal in our DFT code, 2 runs (2 atoms): 6 to 9 s each on 16 vCPUs (Intel Xeon).", "r²SCAN+rVV10 relaxation of a slab in our DFT code, 3 runs (60 to 204 atoms): 58 to 309 s each on 16 vCPUs (AMD EPYC, Intel Xeon).", "r²SCAN+rVV10 single point of a slab in our DFT code, 3 runs (60 to 204 atoms): 27 to 173 s each on 16 vCPUs (AMD EPYC, Intel Xeon)."]}